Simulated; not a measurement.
{"material": "P6/mmm ZrB₂(10-11) on Ia-3 Gd₂O₃(110)", "family": "metals on semiconductors and insulators", "design": {"substrate": "Gd2O3", "film": "ZrB2", "fit": 1}, "method": "One abrupt interface between two stoichiometric slabs in vacuum, at 0 K, with the film strained to the substrate. Indices are on the axes of each space group's standard setting. Each crystal was relaxed beforehand in r²SCAN+rVV10 in VASP. The learned potential PET-MAD ranked its faces and endings, and with D3 chose the arrangement, and but for magnetic metals and some other magnets set the film's thinning and inner displacements and each slab's far face, which DFT holds as they are. r²SCAN+rVV10 in our DFT code (PAW, 480 eV, dipole correction) relaxed up to 6 Å on each side of the interface, and the same atoms of each slab alone, for up to three pairs of endings. The values are those of the pair with the highest work of separation less the cost of its two cuts, which is the potential's less what the bare slabs gain in DFT. Band edges are those of the unstrained bulk crystals in HSE06, plus any spin–orbit shift from r²SCAN in VASP, lined up by the atoms' potentials in each slab's middle, and followed to the interface along any field there.", "check_against_measurements": {"summary": "The barriers were compared with published measurements on 249 pairs, whatever face was measured and with a pair's two barriers related by its measured gap, and were 0.45 eV off for electrons and 0.53 for holes (root mean square), with the largest misses on wide gaps. Their differences between two substrates under one metal beat predicting none, though for electrons only narrowly without the gaps of over 5 eV, but those between two metals on one substrate didn't: they were 0.44 eV off against 0.38, though 70% of those measured at 0.2 eV or more had the right sign. The works were compared with those of 62 pairs, mostly from liquid drops on ceramics or glass and then raised by 28% (the median by which the solid metals' calculated surface energies exceed their liquids' measured surface tensions), and were 0.76 J/m² too high on average, most of all on nitrides, SiC and diamond, and their differences were worse than predicting none (1.04 against 0.54 J/m²). The dipole is unchecked. Where two metals' barriers were calculated to differ by 0.65 eV or more, the measured difference was typically a third of that, so a ranking of metals is the calculation's, and may not hold in real contacts. The 25 electron barriers that were calculated at 0.6 eV or less, with 1.5 eV or more for holes, were 0.5 eV too low on average. About a fifth of the library was added after this comparison: most of its magnets, ordered alloys and semimetals, every crystal of over 24 atoms, and those with Pr, Nd or a noble gas. Eleven electron barriers with those metals, seven of them Cr's, were then 0.77 eV off, or 0.43 without Cr on BN, which was 2.2 eV too low. Three more were stopped unfinished.", "properties": {"electron barrier": {"bar": "missed, with an error in a change of substrate of 0.63 eV, against a bar of 0.40 and 1.31 for predicting no change", "least_change_taken_as_resolved": "0.65 eV"}, "hole barrier": {"bar": "missed, with an error in a change of substrate of 0.80 eV, against a bar of 0.40 and 1.71 for predicting no change", "least_change_taken_as_resolved": "0.8 eV"}}, "failed": {"a barrier's change between two metals on one substrate": "an error of 0.44 eV, against a bar of 0.40 and 0.38 for predicting no change", "work of separation": "an error in a change of 1.04 J/m², against a bar of 0.45 and 0.54 for predicting no change"}}, "known_limit": "Against measurements of liquid metals on crystals with a gap, this method's works of separation did worse than predicting no change. They are those of ideal, clean faces, and can be many times the measured ones, above all on diamond, SiC and nitrides. Where our DFT code holds a lanthanide's 4f shell in the core, it uses pslibrary's PAW files with an added f projector. That projector was set by agreement with VASP, so a repeat in VASP isn't wholly independent.", "warnings": ["The 4f electrons of Gd are held in the core, as for a trivalent atom, by pslibrary's PAW files with an added f projector that was set by agreement with VASP.", "Only those faces of Gd₂O₃ that have small cells were tried, so it may have one of lower energy.", "Nothing tests how far the two crystals would react in time, or whether this interface could be grown. Other faces, endings or oxygen contents can give very different values."], "substrate": {"formula": "Gd2O3", "space_group": "Ia-3", "lattice_lengths_A": [10.717, 10.717, 10.717], "face": "(110)", "cells_in_the_ending": 1, "outer_planes_before_relaxing": "Gd₃O₃, GdO₃ at 0.4 Å, GdO₃ at 1.9 Å, Gd₃O₂ at 2.2 Å", "on_the_relaxed_bare_face": "each element's outermost atom lies at a depth of 0.0 Å for O and 0.0 Å for Gd", "hse06_gap_eV": 5.39, "r2scan_rvv10_gap_without_spin_orbit_coupling_eV": 4.34, "spin_orbit_coupling_included": true, "bare_ionisation_energy_eV": 5.69, "bare_electron_affinity_eV": 0.29}, "film": {"formula": "ZrB2", "space_group": "P6/mmm", "lattice_lengths_A": [3.165, 3.165, 3.547], "face": "(10-11)", "cells_in_the_ending": 1, "outer_planes_before_relaxing": "B, Zr at 0.4 Å, B at 0.7 Å, B at 2.2 Å", "on_the_relaxed_bare_face": "each element's outermost atom lies at a depth of 0.0 Å for B and 0.2 Å for Zr", "note": "The lattice lengths are the unstrained crystal's, and the bare levels the strained film's.", "bare_work_function_eV": 4.1}, "fit": "6 cells of ZrB₂(10-11) on 1 of Gd₂O₃(110), with [1-210] along [1-1-1], in 81.2 Å² and 208 atoms; the film is strained by −2.2% and −2.4% in the plane and +0.5% along its normal", "values": {"electron_barrier_eV": 1.15, "hole_barrier_eV": 4.24, "work_of_separation_J_per_m2": 1.55, "shortest_distance_across_A": 1.48, "interface_dipole_eV": 2.65}, "standard_errors": {"work_of_separation_J_per_m2": 0.02, "electron_barrier_eV": 0.04, "hole_barrier_eV": 0.04, "interface_dipole_eV": 0.14, "shortest_distance_across_A": 0.02}, "definitions": {"electron_barrier_eV": "The substrate's conduction edge less the Fermi level.", "hole_barrier_eV": "The Fermi level less the substrate's valence edge.", "work_of_separation_J_per_m2": "The energy to part the interface into two relaxed slabs, with the film still strained.", "shortest_distance_across_A": "The shortest distance between an atom of the substrate and one of the film.", "interface_dipole_eV": "How far joining raises the film's levels against the substrate's, from where a common vacuum level puts them.", "standard_errors": "Rough allowances for tied endings, a field in a slab, charge in r²SCAN's bands or a semimetal's gap on the k-mesh. They aren't statistical, and leave out the method's own error."}, "search": ["the learned potential PET-MAD, with D3's dispersion, relaxed 64 placings of 2 pairs of endings, and has a work of separation of 1.87 J/m² for this one", "Gd₂O₃ ends, before relaxing and in one cell of its face, in Gd₃O₃, GdO₃ at 0.4 Å, GdO₃ at 1.9 Å, Gd₃O₂ at 2.2 Å", "ZrB₂ ends, before relaxing and in one cell of its face, in B, Zr at 0.4 Å, B at 0.7 Å, B at 2.2 Å", "the potential has no spin, and was given Y in place of Gd"], "other_endings": ["in the same DFT with Gd₂O₃ ending in GdO₃, Gd₃O₂ at 0.4 Å, O at 0.6 Å, Gd₃O₃ at 2.1 Å, which ranks 0.03 J/m² behind: electron barrier 1.22 eV, hole barrier 4.17 eV, dipole +2.37 eV and work of separation 1.52 J/m², with a bare ionisation energy of 5.90 eV for Gd₂O₃ and B–O nearest across (its joined cell's furthest atom, of O, moved 1.21 Å; less sure, for a rearranged joined cell and the start of a reaction or of mixing)", "another pair of endings ties with the first, in this ranking or in the potential's alone, so its values could have come first"], "bonding": "shortest distance across 1.48 Å (B–O, the film's atom first); contacts within 1.17 times their covalent radii and 0.7 Å of both atoms' shortest: B–O 1.2 per nm² at 1.48 Å, Zr–O 6.2 per nm² at 2.31–2.74 Å, B–Gd 12.3 per nm² at 2.55–3.23 Å, Zr–Gd 3.7 per nm² at 2.99–3.10 Å", "structure": {"cell_A": [[9.281, 0.0, 0.0], [-3.094, 8.75, 0.0], [0.0, 0.0, 44.8]], "symbols": "O Gd O O Gd Gd O O Gd O Gd O O O Gd Gd O O O Gd O Gd O O Gd Gd O O Gd O Gd O O O Gd Gd O O O Gd O Gd O O Gd Gd O O Gd O Gd O O O Gd Gd O O O Gd O Gd O O Gd Gd O O Gd O Gd O O O Gd Gd O O O Gd O Gd O O Gd Gd O O Gd O Gd O O O Gd Gd O O O Gd B Zr B B Zr B B Zr B B Zr B B Zr B B Zr B B Zr B B Zr B B Zr B B Zr B B Zr B B Zr B B Zr B B Zr B B Zr B B Zr B B Zr B B Zr B B Zr B B Zr B B Zr B B Zr B B Zr B B Zr B B Zr B B Zr B B Zr B B Zr B B Zr B B Zr B B Zr B B Zr B B Zr B B Zr B B Zr B B Zr B", "substrate_atoms": 100, "positions_from_the_learned_potential_A": [[0.88, 4.3, 7.15], [4.34, 0.21, 7.35], [3.85, 2.33, 7.22], [6.72, 5.98, 7.38], [1.56, 2.26, 7.52], [4.66, 6.6, 7.54], [2.48, 7.08, 7.43], [-0.64, 2.02, 7.72], [-1.24, 4.23, 7.69], [2.29, 0.02, 7.75], [1.75, 5.41, 8.84], [5.31, 7.93, 9.06], [5.32, 0.85, 9.13], [4.09, 5.29, 9.12], [4.47, 3.04, 9.22], [-1.75, 7.35, 9.13], [6.68, 3.42, 9.36], [2.13, 3.16, 9.42], [-0.47, 5.47, 9.37], [7.56, 1.28, 9.46], [-0.74, 8.64, 10.77], [4.43, 6.73, 10.89], [2.1, 6.54, 10.85], [-0.47, 2.34, 11.03], [-1.54, 4.38, 11.11], [4.63, 0.0, 11.12], [6.66, 6.42, 11.17], [4.1, 2.22, 11.34], [1.75, 2.04, 11.33], [6.93, 0.08, 11.43], [-1.35, 7.52, 12.71], [6.68, 3.27, 12.78], [4.1, 5.64, 12.79], [-0.49, 5.32, 12.87], [1.74, 5.74, 12.94], [7.93, 1.37, 12.94], [2.08, 3.5, 13.02], [0.86, 7.94, 13.1], [0.86, 0.82, 13.11], [4.45, 3.42, 13.18], [3.95, 8.74, 14.52], [7.54, 4.51, 14.6], [-2.35, 6.8, 14.61], [3.83, 1.87, 14.74], [4.64, 6.56, 14.84], [1.55, 2.19, 14.84], [-0.74, 2.5, 14.93], [2.35, 6.32, 15.06], [1.74, 8.61, 15.08], [5.33, 4.38, 15.16], [7.93, 0.96, 16.5], [2.24, 3.55, 16.57], [-0.86, 5.19, 16.58], [1.01, 0.88, 16.66], [-1.74, 7.38, 16.73], [4.45, 3.01, 16.73], [0.49, 7.81, 16.81], [5.18, 7.49, 16.89], [5.7, 1.11, 16.9], [1.35, 5.61, 16.97], [5.45, 4.3, 18.31], [1.35, 2.32, 18.39], [8.27, 2.14, 18.4], [2.6, 6.7, 18.53], [4.64, 0.0, 18.63], [-1.55, 4.38, 18.63], [3.58, 2.05, 18.72], [-2.08, 6.61, 18.85], [4.83, 6.43, 18.87], [0.74, 4.45, 18.95], [4.83, 3.17, 20.22], [0.47, 7.63, 20.34], [0.99, 1.25, 20.35], [5.68, 0.96, 20.44], [7.88, 1.35, 20.41], [1.8, 5.73, 20.46], [5.18, 7.88, 20.6], [7.04, 3.56, 20.61], [3.99, 5.21, 20.69], [-1.78, 7.78, 20.68], [1.04, 4.36, 22.14], [4.38, 0.11, 22.07], [3.68, 2.34, 22.03], [6.93, 6.23, 22.25], [1.47, 2.12, 22.28], [4.64, 6.59, 22.46], [2.41, 6.96, 22.39], [8.55, 2.07, 22.45], [-1.27, 4.26, 22.52], [-0.9, 8.74, 22.7], [1.77, 5.59, 23.97], [5.41, 8.19, 23.98], [5.24, 0.72, 24.1], [3.93, 5.06, 24.03], [4.41, 2.93, 24.01], [-1.74, 7.24, 24.1], [6.5, 3.53, 24.0], [2.06, 3.38, 25.04], [-0.47, 5.22, 24.39], [7.36, 1.34, 24.1], [8.21, 2.4, 37.65], [6.66, 0.55, 37.4], [6.67, 3.0, 37.15], [6.66, 4.12, 35.6], [8.21, 2.21, 35.21], [6.66, 0.3, 34.9], [6.66, 1.39, 33.42], [6.66, 3.85, 33.07], [8.21, 1.93, 32.71], [8.21, 3.02, 31.26], [6.66, 1.1, 30.89], [6.67, 3.56, 30.54], [8.2, 0.27, 29.07], [8.2, 2.73, 28.72], [6.66, 0.8, 28.34], [6.68, 1.9, 26.87], [5.18, 8.67, 26.55], [8.24, 2.42, 26.3], [5.12, 2.4, 37.65], [3.57, 0.55, 37.4], [3.57, 3.0, 37.15], [3.57, 4.12, 35.6], [5.12, 2.21, 35.21], [3.57, 0.3, 34.9], [3.57, 1.39, 33.42], [3.57, 3.85, 33.07], [5.12, 1.93, 32.71], [5.12, 3.02, 31.26], [3.57, 1.1, 30.9], [3.57, 3.56, 30.54], [5.12, 0.27, 29.05], [5.13, 2.74, 28.76], [3.59, 0.83, 28.37], [3.58, 1.95, 26.89], [5.11, 0.05, 26.29], [5.11, 2.57, 26.43], [6.67, 6.78, 37.65], [5.12, 4.92, 37.4], [5.12, 7.37, 37.15], [5.12, 8.5, 35.6], [6.66, 6.59, 35.21], [5.12, 4.68, 34.9], [5.12, 5.76, 33.42], [5.12, 8.23, 33.07], [6.66, 6.3, 32.71], [6.66, 7.4, 31.26], [5.12, 5.47, 30.9], [5.11, 7.94, 30.54], [6.66, 4.64, 29.06], [6.66, 7.11, 28.79], [5.13, 5.19, 28.36], [5.12, 6.27, 26.89], [6.72, 4.31, 26.12], [6.68, 6.83, 26.42], [2.03, 2.4, 37.65], [0.48, 0.55, 37.4], [0.48, 3.0, 37.15], [0.48, 4.12, 35.6], [2.02, 2.21, 35.21], [0.48, 0.3, 34.9], [0.48, 1.39, 33.42], [0.48, 3.85, 33.07], [2.02, 1.93, 32.71], [2.02, 3.02, 31.26], [0.48, 1.1, 30.91], [0.47, 3.55, 30.53], [2.03, 0.28, 29.11], [2.02, 2.75, 28.74], [0.48, 0.82, 28.38], [0.49, 1.89, 26.86], [2.04, 0.02, 26.73], [2.03, 2.44, 26.21], [3.57, 6.78, 37.65], [2.02, 4.92, 37.4], [2.02, 7.37, 37.15], [2.02, 8.5, 35.6], [3.57, 6.59, 35.21], [2.02, 4.68, 34.9], [2.02, 5.76, 33.42], [2.02, 8.23, 33.07], [3.57, 6.3, 32.71], [3.57, 7.4, 31.26], [2.02, 5.47, 30.89], [2.02, 7.94, 30.53], [3.57, 4.64, 29.06], [3.56, 7.1, 28.74], [2.0, 5.18, 28.33], [2.0, 6.32, 26.77], [3.57, 4.46, 26.55], [3.56, 6.9, 26.33], [0.48, 6.78, 37.65], [-1.07, 4.92, 37.4], [-1.07, 7.37, 37.15], [-1.07, 8.5, 35.6], [0.48, 6.59, 35.21], [-1.07, 4.68, 34.9], [-1.07, 5.76, 33.42], [-1.07, 8.23, 33.07], [0.48, 6.3, 32.71], [0.48, 7.4, 31.26], [-1.07, 5.47, 30.89], [-1.06, 7.93, 30.55], [0.47, 4.63, 29.05], [0.48, 7.1, 28.74], [-1.09, 5.17, 28.34], [-1.08, 6.31, 26.94], [0.4, 4.4, 26.48], [0.44, 6.95, 26.28]], "relaxed_positions_A": [[0.88, 4.3, 7.15], [4.34, 0.21, 7.35], [3.85, 2.33, 7.22], [6.72, 5.98, 7.38], [1.56, 2.26, 7.52], [4.66, 6.6, 7.54], [2.48, 7.08, 7.43], [-0.64, 2.02, 7.72], [-1.24, 4.23, 7.69], [2.29, 0.02, 7.75], [1.75, 5.41, 8.84], [5.31, 7.93, 9.06], [5.32, 0.85, 9.13], [4.09, 5.29, 9.12], [4.47, 3.04, 9.22], [-1.75, 7.35, 9.13], [6.68, 3.42, 9.36], [2.13, 3.16, 9.42], [-0.47, 5.47, 9.37], [7.56, 1.28, 9.46], [-0.74, 8.64, 10.77], [4.43, 6.73, 10.89], [2.1, 6.54, 10.85], [-0.47, 2.34, 11.03], [-1.54, 4.38, 11.11], [4.63, 0.0, 11.12], [6.66, 6.42, 11.17], [4.1, 2.22, 11.34], [1.75, 2.04, 11.33], [6.93, 0.08, 11.43], [-1.35, 7.52, 12.71], [6.68, 3.27, 12.78], [4.1, 5.64, 12.79], [-0.49, 5.32, 12.87], [1.74, 5.74, 12.94], [7.93, 1.37, 12.94], [2.08, 3.5, 13.02], [0.86, 7.94, 13.1], [0.86, 0.82, 13.11], [4.45, 3.42, 13.18], [3.95, 8.74, 14.52], [7.54, 4.51, 14.6], [-2.35, 6.8, 14.61], [3.83, 1.87, 14.74], [4.64, 6.56, 14.84], [1.55, 2.19, 14.84], [-0.74, 2.5, 14.93], [2.35, 6.32, 15.06], [1.74, 8.61, 15.08], [5.33, 4.38, 15.16], [7.93, 0.96, 16.5], [2.24, 3.55, 16.57], [-0.86, 5.19, 16.58], [1.01, 0.88, 16.66], [-1.74, 7.38, 16.73], [4.45, 3.01, 16.73], [0.49, 7.81, 16.81], [5.18, 7.49, 16.89], [5.7, 1.11, 16.9], [1.35, 5.61, 16.97], [5.45, 4.3, 18.31], [1.35, 2.32, 18.39], [8.27, 2.14, 18.4], [2.6, 6.7, 18.53], [4.64, 0.0, 18.63], [-1.55, 4.38, 18.63], [3.58, 2.05, 18.72], [-2.08, 6.61, 18.85], [4.83, 6.43, 18.87], [0.74, 4.45, 18.95], [4.83, 3.17, 20.28], [0.47, 7.62, 20.35], [1.01, 1.29, 20.4], [5.68, 0.96, 20.45], [7.89, 1.36, 20.47], [1.79, 5.73, 20.54], [5.19, 7.87, 20.6], [7.04, 3.57, 20.64], [3.99, 5.22, 20.7], [-1.78, 7.78, 20.75], [1.01, 4.38, 22.22], [4.39, 0.12, 22.15], [3.69, 2.36, 22.09], [6.95, 6.25, 22.33], [1.46, 2.13, 22.39], [4.65, 6.58, 22.58], [2.4, 6.95, 22.45], [8.5, 2.04, 22.52], [-1.29, 4.26, 22.64], [-0.89, 8.74, 22.75], [1.77, 5.63, 24.12], [5.46, 8.17, 24.06], [5.21, 0.68, 24.19], [3.91, 5.05, 24.08], [4.36, 2.89, 24.17], [-1.69, 7.26, 24.22], [6.47, 3.53, 24.12], [2.06, 3.36, 25.21], [-0.47, 5.2, 24.53], [7.34, 1.33, 24.26], [8.21, 2.35, 37.83], [6.67, 0.5, 37.59], [6.67, 2.95, 37.33], [6.67, 4.07, 35.79], [8.21, 2.16, 35.4], [6.67, 0.25, 35.08], [6.67, 1.34, 33.61], [6.67, 3.8, 33.25], [8.21, 1.88, 32.9], [8.21, 2.97, 31.44], [6.66, 1.06, 31.07], [6.67, 3.52, 30.72], [8.21, 0.24, 29.24], [8.2, 2.7, 28.87], [6.66, 0.78, 28.5], [6.67, 1.88, 27.03], [5.19, 8.64, 26.69], [8.24, 2.4, 26.46], [5.12, 2.35, 37.83], [3.57, 0.5, 37.59], [3.57, 2.95, 37.33], [3.57, 4.07, 35.79], [5.12, 2.16, 35.4], [3.57, 0.25, 35.08], [3.57, 1.34, 33.61], [3.57, 3.8, 33.25], [5.12, 1.88, 32.9], [5.12, 2.97, 31.44], [3.57, 1.06, 31.08], [3.57, 3.52, 30.72], [5.12, 0.24, 29.23], [5.13, 2.72, 28.92], [3.59, 0.81, 28.53], [3.58, 1.93, 27.05], [5.1, 0.03, 26.45], [5.12, 2.55, 26.59], [6.67, 6.73, 37.83], [5.12, 4.87, 37.59], [5.12, 7.32, 37.33], [5.12, 8.45, 35.79], [6.67, 6.54, 35.4], [5.12, 4.63, 35.08], [5.12, 5.71, 33.61], [5.12, 8.18, 33.25], [6.67, 6.25, 32.9], [6.67, 7.35, 31.44], [5.12, 5.43, 31.08], [5.11, 7.9, 30.72], [6.67, 4.61, 29.23], [6.66, 7.09, 28.95], [5.14, 5.16, 28.51], [5.12, 6.25, 27.06], [6.72, 4.29, 26.29], [6.69, 6.8, 26.57], [2.03, 2.35, 37.83], [0.48, 0.5, 37.59], [0.48, 2.95, 37.33], [0.48, 4.07, 35.79], [2.03, 2.16, 35.4], [0.48, 0.25, 35.08], [0.48, 1.34, 33.61], [0.48, 3.8, 33.25], [2.03, 1.88, 32.9], [2.03, 2.97, 31.44], [0.48, 1.05, 31.08], [0.48, 3.52, 30.71], [2.03, 0.25, 29.27], [2.03, 2.71, 28.89], [0.48, 0.8, 28.54], [0.49, 1.89, 27.05], [2.04, -0.01, 26.87], [2.03, 2.41, 26.35], [3.57, 6.73, 37.83], [2.03, 4.87, 37.59], [2.03, 7.32, 37.33], [2.03, 8.45, 35.79], [3.57, 6.54, 35.4], [2.03, 4.63, 35.08], [2.02, 5.71, 33.61], [2.02, 8.18, 33.25], [3.57, 6.25, 32.9], [3.57, 7.35, 31.44], [2.02, 5.43, 31.07], [2.03, 7.9, 30.72], [3.57, 4.62, 29.23], [3.56, 7.07, 28.9], [2.0, 5.16, 28.49], [2.0, 6.31, 26.95], [3.57, 4.43, 26.73], [3.56, 6.9, 26.49], [0.48, 6.73, 37.83], [-1.07, 4.87, 37.59], [-1.07, 7.32, 37.33], [-1.07, 8.45, 35.79], [0.48, 6.54, 35.4], [-1.07, 4.63, 35.08], [-1.07, 5.71, 33.61], [-1.07, 8.18, 33.25], [0.48, 6.25, 32.9], [0.48, 7.35, 31.44], [-1.07, 5.42, 31.07], [-1.06, 7.9, 30.73], [0.47, 4.61, 29.22], [0.48, 7.08, 28.91], [-1.09, 5.14, 28.51], [-1.08, 6.28, 27.12], [0.41, 4.36, 26.62], [0.45, 6.93, 26.46]], "largest_force_eV_per_A": 0.01}, "run_times": ["structure search with the learned potential PET-MAD and D3 (208 atoms): 854 s on 16 vCPUs (AMD EPYC).", "r²SCAN+rVV10 potentials and edges of a bulk crystal in our DFT code (40 atoms): 15 s on 16 vCPUs (AMD EPYC).", "HSE06 band edges of a bulk crystal in our DFT code (40 atoms): 206 s on 60 vCPUs (AMD EPYC).", "r²SCAN+rVV10 relaxation of a slab in our DFT code, 8 runs (100 to 208 atoms): 325 to 5,330 s each on 16 vCPUs (AMD EPYC, Intel Xeon).", "r²SCAN+rVV10 single point of a slab in our DFT code, 4 runs (100 to 208 atoms): 215 to 5,901 s each on 16 vCPUs (AMD EPYC, Intel Xeon).", "r²SCAN+rVV10 relaxation of a slab in our DFT code (108 atoms): 119 s on 16 vCPUs (Intel Xeon).", "r²SCAN+rVV10 single point of a slab in our DFT code (108 atoms): 63 s on 16 vCPUs (AMD EPYC)."]}